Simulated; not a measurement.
{"property": "energy of slip along a plane", "host": "BeO", "host_structure": "wurtzite", "slip": "slip by 1/3[-1 2 -1 0] on (1 0 -1 0)", "condition": "−2% of biaxial strain", "series": ["The slip by 1/3[-1 2 -1 0] on (1 0 -1 0) in wurtzite BeO, by biaxial strain"], "definition": "It's the generalised stacking-fault energy: the excess over the perfect crystal, for each unit of area, as the crystal above a plane slips on that below. Its highest value is the unstable fault energy, and isn't a dislocation's Peierls barrier. On the straight path the atoms and the cell relax only along the normal. Its second half mirrors its first. On the free path they also relax sideways, at right angles to the vector. No atom relaxes along the vector, and the plane keeps its smallest cell, so a lower route may exist. Where the plane has unlike gaps between its layers of atoms, the curve is for one of them, which the structure shows. The strain lies in the fault's plane, and the crystal is free along the normal.", "method": "r²SCAN, with plane waves and PAW, in a leaning periodic cell of 36 atoms with no vacuum, and one slip plane in its 21 Å. The learned potential PET-MAD mapped 99 shifts, up to 0.9 Å to either side of the straight path, in the unstrained neutral crystal. Its lowest route gave the free path's starts. The plane waves faded out smoothly about a cutoff of 540 eV, with Gaussian smearing of 0.05 eV, and energies are taken to zero width. It was relaxed on 10×6×1 k-points, and its energy is on 17×11×1. The DFT code's search for lower electronic states ran on each final structure, and included magnetic ones. HSE06, PBEsol and LDA repeated the highest points as single points on r²SCAN's structures, at 510, 510 and 510 eV. The structures were scaled by 1.000 for PBEsol and 0.990 for LDA, which brings the pure host to that functional's own volume. HSE06 took the coarser mesh, and its energies add r²SCAN's change from that to the finer one. There is no spin–orbit coupling, and no vibration or temperature. Neighbours are listed out to 2.00 Å, or to 1.22 times the nearest one's distance if that is more.", "known_errors": "The energy of slip hasn't been checked against measurements. Cells half as long again moved six curves' tops by 0.3% on average. A search on a wider grid, with about four times the points, found no lower unbroken path for any of 20 curves drawn at random. The effect of strain or of carriers hasn't been checked against measurements.", "geometry_r2SCAN": {"vector_in_the_printed_cells_ang": [-2.637, 0.0, 0.0], "its_length_ang": 2.637, "gap_between_the_atomic_planes_ang": 1.546}, "straight_path": {"highest_energy_mJ_per_m2": {"r2SCAN": 2598, "HSE06": 2624, "PBEsol": 2460, "LDA": 2614}, "agreement": "The methods agree on the sign. They span 164, or 6% of their mean size.", "its_share_of_the_vector": 0.5, "steepest_slope_r2SCAN_GPa": 33.15, "curve_r2SCAN": {"share_of_the_vector": [0.1, 0.2, 0.3, 0.4, 0.5], "energy_mJ_per_m2": [245, 914, 1769, 2401, 2598], "restoring_stress_GPa": [18.18, 31.1, 30.97, 15.59, 0.0], "expansion_along_the_normal_ang": [0.02, 0.06, 0.14, 0.24, 0.3], "gap_on_the_mesh_eV": [8.95, 8.77, 8.51, 8.19, 8.0], "shortest_distance_across_the_plane_ang": ["O–Be 1.66", "Be–O 1.74", "O–Be 1.89", "O–Be 2.14", "Be–O 2.35"]}, "at_the_highest_point_r2SCAN": {"on_the_coarser_mesh_mJ_per_m2": 2598, "nearest_inequivalent_atoms": [{"element": "Be", "height_ang": -3.3, "neighbours_ang": "2 O at 1.618, 1 O at 1.625, 1 O at 1.647", "bader_charge_e": 1.76}, {"element": "O", "height_ang": -3.27, "neighbours_ang": "3 Be at 1.624, 1 Be at 1.669", "bader_charge_e": -1.76}, {"element": "O", "height_ang": -1.74, "neighbours_ang": "2 Be at 1.603, 1 Be at 1.626, 1 Be at 1.647", "bader_charge_e": -1.78}, {"element": "Be", "height_ang": -1.68, "neighbours_ang": "3 O at 1.625, 1 O at 1.669", "bader_charge_e": 1.76}, {"element": "Be", "height_ang": -0.99, "neighbours_ang": "2 O at 1.603, 1 O at 1.628", "bader_charge_e": 1.77}, {"element": "O", "height_ang": -0.89, "neighbours_ang": "3 Be at 1.625", "bader_charge_e": -1.75}], "cell_ang": [[2.637, 0.0, 0.0], [0.0, 4.283, 0.0], [0.0, 0.0, 21.475]], "atoms_ang": ["O 0.000 2.664 0.606", "Be 0.000 0.005 0.617", "Be 1.319 2.147 1.402", "O 1.319 0.522 1.414", "O 1.319 2.664 2.958", "Be 1.319 0.005 2.971", "Be 0.000 2.147 3.752", "O 0.000 0.522 3.768", "O 0.000 2.664 5.309", "Be 0.000 0.005 5.330", "Be 1.319 2.147 6.092", "O 1.319 0.522 6.125", "O 1.319 2.664 7.656", "Be 1.319 0.005 7.713", "Be 0.000 2.147 8.407", "O 0.000 0.522 8.507", "O 1.319 2.664 10.282", "Be 1.319 0.005 10.382", "Be 0.000 2.147 11.076", "O 0.000 0.522 11.133", "O 0.000 2.664 12.664", "Be 0.000 0.005 12.697", "Be 1.319 2.147 13.458", "O 1.319 0.522 13.480", "O 1.319 2.664 15.021", "Be 1.319 0.005 15.036", "Be 0.000 2.147 15.818", "O 0.000 0.522 15.831", "O 0.000 2.664 17.375", "Be 0.000 0.005 17.386", "Be 1.319 2.147 18.172", "O 1.319 0.522 18.183", "O 1.319 2.664 19.728", "Be 1.319 0.005 19.739", "Be 0.000 2.147 20.525", "O 0.000 0.522 20.536"]}}, "free_path": {"highest_energy_mJ_per_m2": {"r2SCAN": 2482, "HSE06": 2482, "PBEsol": 2416, "LDA": 2605}, "agreement": "The methods agree on the sign. They span 189, or 8% of their mean size.", "its_share_of_the_vector": 0.5, "curve_r2SCAN": {"share_of_the_vector": [0.1, 0.2, 0.3, 0.4, 0.5, 0.6, 0.7, 0.8, 0.9], "energy_mJ_per_m2": [245, 914, 1767, 2345, 2482, 2345, 1767, 914, 245], "restoring_stress_GPa": [18.18, 31.09, 30.52, 11.98, 0.0, -11.98, -30.52, -31.09, -18.18], "expansion_along_the_normal_ang": [0.02, 0.06, 0.14, 0.29, 0.39, 0.29, 0.14, 0.06, 0.02], "move_to_the_side_ang": [0.0, 0.0, 0.0, 0.0, 0.0, 0.0, 0.0, 0.0, 0.0], "gap_on_the_mesh_eV": [8.95, 8.77, 8.52, 8.14, 7.93, 8.14, 8.52, 8.77, 8.95], "shortest_distance_across_the_plane_ang": ["O–Be 1.66", "O–Be 1.74", "Be–O 1.90", "Be–O 2.25", "Be–O 2.51", "Be–O 2.25", "Be–O 1.90", "O–Be 1.74", "O–Be 1.66"]}, "at_the_highest_point_r2SCAN": {"on_the_coarser_mesh_mJ_per_m2": 2482, "nearest_inequivalent_atoms": [{"element": "O", "height_ang": -3.31, "neighbours_ang": "3 Be at 1.620, 1 Be at 1.683", "bader_charge_e": -1.76}, {"element": "O", "height_ang": -1.77, "neighbours_ang": "2 Be at 1.596, 1 Be at 1.635, 1 Be at 1.661", "bader_charge_e": -1.77}, {"element": "Be", "height_ang": -1.71, "neighbours_ang": "2 O at 1.608, 1 O at 1.635, 1 O at 1.683", "bader_charge_e": 1.76}, {"element": "Be", "height_ang": -1.09, "neighbours_ang": "1 O at 1.545, 2 O at 1.596", "bader_charge_e": 1.76}, {"element": "O", "height_ang": -0.95, "neighbours_ang": "1 Be at 1.545, 2 Be at 1.608", "bader_charge_e": -1.75}, {"element": "Be", "height_ang": 1.71, "neighbours_ang": "2 O at 1.609, 1 O at 1.635, 1 O at 1.683", "bader_charge_e": 1.76}], "cell_ang": [[2.637, 0.0, 0.0], [0.0, 4.283, 0.0], [0.0, 0.0, 21.562]], "atoms_ang": ["O 0.000 2.668 0.564", "Be 0.000 0.010 0.574", "Be 1.319 2.151 1.360", "O 1.319 0.526 1.371", "O 1.319 2.668 2.916", "Be 1.319 0.010 2.929", "Be 0.000 2.150 3.709", "O 0.000 0.527 3.725", "O 0.000 2.668 5.267", "Be 0.000 0.013 5.289", "Be 1.319 2.146 6.046", "O 1.319 0.527 6.081", "O 1.319 2.667 7.622", "Be 1.319 0.018 7.685", "Be 0.000 2.077 8.302", "O 0.000 0.539 8.445", "O 1.319 2.681 10.346", "Be 1.319 -0.064 10.489", "Be 0.000 2.160 11.106", "O 0.000 0.526 11.169", "O 0.000 2.668 12.710", "Be 0.000 0.004 12.745", "Be 1.319 2.155 13.502", "O 1.319 0.527 13.524", "O 1.319 2.669 15.066", "Be 1.319 0.009 15.082", "Be 0.000 2.152 15.862", "O 0.000 0.527 15.875", "O 0.000 2.669 17.420", "Be 0.000 0.010 17.431", "Be 1.319 2.152 18.217", "O 1.319 0.527 18.227", "O 1.319 2.669 19.773", "Be 1.319 0.010 19.783", "Be 0.000 2.152 20.570", "O 0.000 0.527 20.580"]}}, "perfect_crystal_r2SCAN": {"space_group": "P6_3mc (186)", "unstrained_cell_to_which_the_indices_refer": {"a_ang": 2.691, "b_ang": 2.691, "c_ang": 4.371, "alpha": 90.0, "beta": 90.0, "gamma": 120.0}, "bulk_modulus_at_fixed_shape_and_sites_GPa": 225, "unstrained_gap_eV": 8.56, "stress_xx_yy_zz_GPa_tension_positive": [-10.5, -11.5, 0.0], "atoms": [{"element": "O", "neighbours_ang": "3 Be at 1.625, 1 Be at 1.639", "bader_charge_e": -1.76}, {"element": "Be", "neighbours_ang": "3 O at 1.625, 1 O at 1.639", "bader_charge_e": 1.76}]}, "run_times": ["r²SCAN relaxation of the perfect crystal, in the DFT code (4 atoms): 10 s on 8 vCPUs (AMD EPYC).", "a search of paths of slip on the learned potential PET-MAD (24 atoms): 47 s on 16 vCPUs (AMD EPYC).", "r²SCAN single points of the perfect crystal, in the DFT code (36 atoms): 129 s on 8 vCPUs (Intel Xeon).", "r²SCAN relaxations and single points along a slip, in the DFT code, 14 runs (36 atoms): 50 to 412 s each on 16 vCPUs (AMD EPYC, AMD EPYC 9755, Intel Xeon, Intel Xeon 6975P-C).", "HSE06 single points on r²SCAN's structures, in the DFT code (36 atoms): 279 s on 16 vCPUs (Intel Xeon).", "PBEsol search for the perfect crystal's volume, in the DFT code (4 atoms): 4 s on 8 vCPUs (AMD EPYC).", "PBEsol single points on r²SCAN's structures, in the DFT code (36 atoms): 94 s on 16 vCPUs (AMD EPYC 9755).", "LDA search for the perfect crystal's volume, in the DFT code (4 atoms): 4 s on 8 vCPUs (AMD EPYC).", "LDA single points on r²SCAN's structures, in the DFT code (36 atoms): 87 s on 16 vCPUs (AMD EPYC 9755)."]}